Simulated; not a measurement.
{"formula": "HfFeC", "space_group": "P-62m", "property": "plasma frequency and Fermi velocity", "method": {"name": "r²SCAN", "program": "The DFT code and BoltzTraP2 26.3.1", "known_error": "In our tests on 28 metals, its plasma frequencies missed the measured ones by 13% in the median and were mostly too high, most of all in the magnets Fe and FeSn, at 1.7 and 2.6 times the measured."}, "notes": ["BoltzTraP2 interpolated the bands from 840 irreducible k-points. The sums over the Fermi surface are at 300 K, without spin–orbit coupling, averaged over magnetic domains. The plasma frequency is Drude's, unscreened. All electrons are taken to have one mean free path λ, which isn't calculated. Correlations that make electrons heavier are left out.", "These are the figures of the magnetic order that is given, and can change much with that order.", "The remaining notes are on the crystal's structure and ground state.", "A non-collinear magnetic order, of which none was calculated, may be lower.", "r²SCAN can give a metal moments that are too large, or that the real one lacks, and can choose the wrong order."], "caution": "The crystal's structure or ground state is in some doubt; see the notes after the results.", "values": {"plasma_frequency_eV": 2.59, "rms_fermi_velocity_1e5_m_per_s": 3.09, "resistivity_times_mean_free_path_1e-16_ohm_m2": 24.4, "lowest_plasma_frequency_eV": 1.47, "highest_plasma_frequency_eV": 3.98, "resistivity_times_mean_free_path_along_best_axis_1e-16_ohm_m2": 11.4, "resistivity_times_mean_free_path_along_worst_axis_1e-16_ohm_m2": 57.3, "spin_polarisation_of_current_percent": 12}, "structure": {"cell": {"a": 6.057, "c": 3.162}, "sites": [["Hf", "3f", 0.4085, 0, 0], ["Fe", "3g", 0.763, 0, 0.5], ["C", "1a", 0, 0, 0], ["C", "2d", "1/3", "2/3", 0.5]], "relaxed_in": "r²SCAN", "starting_structure": "a guess, made by putting other elements into a known structure and scaling its cell"}, "ground_state": {"method": "r²SCAN", "program": "dft", "energy_above_hull_meV_per_atom": 445, "magnetic_order": "ferrimagnetic", "kind_of_order_is_decided_in_this_method": false}, "notes_on_the_results": {"notes": ["The plasma frequency is 1.47 eV in the ab plane and 3.98 along c, with a root mean square of 2.59.", "The resistivity times λ is 57.3 × 10⁻¹⁶ Ω m² in the ab plane and 11.4 along c, with a harmonic mean of 24.4.", "The mean plasma frequency is 1.94 eV for the majority spin and 1.72 eV for the minority spin, which add in squares. In these sums the two spins have 0.16 and 0.14 states per eV and atom, with root-mean-square velocities of 3.14 and 3.03 × 10⁵ m/s. With one relaxation time, the current's spin polarisation is 12%, in favour of the majority spin.", "The remaining notes are on the crystal's structure and ground state.", "The magnetic order is undecided, since the lowest states are too close to rank with confidence.", "In its magnetic order, a distortion strains the crystal by up to 0.3% and shifts atoms by up to 0.02 Å, which is averaged out in the structure that is given."]}, "run_times": {"this_property": ["r²SCAN single point with band energies, 5 runs (9 atoms, 1,024 k-points, spin-polarised): from 32 s (bands at 138 k-points) to 64 s (bands at 840 k-points) on 16 vCPUs (AMD EPYC), summing to 4.1 min.", "BoltzTraP2, band interpolation and Boltzmann transport, 3 runs (9 atoms, 11 bands): from 3 s (138 irreducible k-points) to 6 s (840 irreducible k-points) on 4 vCPUs (AMD EPYC), summing to 13 s.", "Together these used 66 vCPU-minutes."]}}